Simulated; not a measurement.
{"formula": "ScNb6Cl18", "space_group": "R-3", "property": "a calculation that gave no result", "of": {"calculation": "magnetocrystalline anisotropy", "settings": {"functional": "r2SCAN", "self-consistent": false}}, "method": {"name": "magnetocrystalline anisotropy, for the crystal as relaxed in r²SCAN+rVV10", "program": "dft"}, "notes": ["The remaining notes are on the crystal's structure and ground state.", "r²SCAN+rVV10 can choose the wrong magnetic order, or give one to a crystal that really has none."], "caution": "The crystal's structure or ground state is in some doubt; see the notes after the results.", "structure": {"cell": {"a": 9.166, "c": 24.938}, "sites": [["Sc", "3a", 0, 0, 0], ["Nb", "18f", 0.0449, 0.204, 0.5483], ["Cl", "18f", 0.0311, 0.2375, 0.9425], ["Cl", "18f", 0.0491, 0.2447, 0.1678], ["Cl", "18f", 0.0514, 0.2363, 0.3884]], "relaxed_in": "r²SCAN+rVV10", "starting_structure": "a guess, made by putting other elements into another crystal's structure, and relaxing or resizing it with learned potentials"}, "ground_state": {"method": "r²SCAN+rVV10", "program": "dft", "energy_above_hull_meV_per_atom": 5, "magnetic_order": "ferromagnetic", "kind_of_order_is_decided_in_this_method": false}, "notes_on_the_results": {"notes": ["The anisotropy is not settled, since in r²SCAN the moments shrink to 0.07 μB or less, from 0.07 in the ground state.", "The remaining notes are on the crystal's structure and ground state.", "In r²SCAN+rVV10, a gap as narrow as this crystal's is often half the real one, or less."]}, "run_times": {"this_calculation": ["r²SCAN single point with force-theorem magnetic anisotropy, stopped by an error (25 atoms, 3×3×3 k-mesh, spin-polarised): 67 s on 16 vCPUs (Intel Xeon).", "r²SCAN single point (25 atoms, 3×3×3 k-mesh, spin-polarised): 32 s on 16 vCPUs (Intel Xeon).", "Together these used 26 vCPU-minutes."]}}